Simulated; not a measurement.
{"formula": "BaNi2S3", "space_group": "P4_12_12", "property": "elastic stiffness", "method": {"name": "r²SCAN, from the stresses under strains of about 1% with the atoms relaxed, at 0 K", "program": "dft", "known_error": "In our tests of r²SCAN on semiconductors and insulators without moments, the bulk modulus was typically 6% from the measured one (167 crystals), and the shear modulus 4%, mostly too high (57)."}, "notes": ["The constants are the independent ones, in Voigt's notation, with x along a and y in the plane of a and b.", "The first three moduli are a polycrystal's, as Hill's means of Reuss's and Voigt's bounds, and they give the sound speeds and the Debye temperature. The hydrostatic bulk modulus is a single crystal's, in the limit of zero pressure. The minimum conductivity is Cahill's estimate of what vibrations alone would carry in the same solid fully disordered, at high temperature, and isn't the crystal's.", "An elastically stable crystal can still have unstable vibrations."], "caution": "Some of these results are doubtful; see the notes after them.", "structure": {"cell": {"a": 6.503, "c": 11.927}, "sites": [["Ba", "4a", 0.1742, 0.1742, 0], ["Ni", "8b", 0.0096, 0.2522, 0.3749], ["S", "4a", 0.7407, 0.7407, 0], ["S", "8b", 0.1697, 0.2586, 0.7396]], "relaxed_in": "r²SCAN", "starting_structure": "a guess, made by putting other elements into another crystal's structure, and relaxing or resizing it with learned potentials"}, "values": {"bulk_modulus_GPa": 58.5, "shear_modulus_GPa": 12.1, "young_modulus_GPa": 33.9, "poisson_ratio": 0.4, "elastically_stable": true, "elastic_constants_GPa": {"C11": 76.0, "C12": 62.6, "C13": 36.3, "C33": 104, "C44": 12.1, "C66": 6.3}, "density_g_per_cm3": 4.62, "hydrostatic_bulk_modulus_GPa": 58.5, "bulk_modulus_bounds_GPa": [58.5, 58.5], "shear_modulus_bounds_GPa": [10.0, 14.2], "universal_anisotropy_index": 2.1, "bulk_over_shear_modulus": 4.85, "young_moduli_along_x_y_z_GPa": [24.0, 24.0, 85.3], "linear_compressibilities_along_x_y_z_per_TPa": [5.75, 5.75, 5.58], "longitudinal_sound_speed_km_per_s": 4.02, "transverse_sound_speed_km_per_s": 1.62, "mean_sound_speed_km_per_s": 1.83, "debye_temperature_K": 198, "minimum_lattice_thermal_conductivity_W_per_m_K": 0.53}, "ground_state": {"method": "r²SCAN", "program": "dft", "energy_above_hull_meV_per_atom": 36, "magnetic_order": "none"}, "notes_on_the_results": {"notes": ["The crystal is so anisotropic that its polycrystal's shear modulus, and what follows from that, is only a rough guide.", "The remaining notes are on the crystal's structure and ground state.", "At its size, the gap in r²SCAN is typically 20 to 40% too narrow, by our tests, and can be under half the real one."]}, "run_times": {"this_property": ["r²SCAN relaxation in a fixed cell for the elastic constants, 5 runs (24 atoms, 100 k-points): from 23 s (1 step) to 85 s (5 steps) on 16 vCPUs (AMD EPYC), summing to 4.8 min.", "r²SCAN single point for the elastic constants (24 atoms, 100 k-points): 35 s on 4 vCPUs (Intel Xeon).", "Together these used 79 vCPU-minutes."]}}